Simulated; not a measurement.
{"film": "amorphous InGaZnO₄", "defect": "one F in place of an O", "series": "F atoms in place of O in amorphous InGaZnO₄, from site to site", "method": "Plane-wave PAW DFT in our DFT code, at the one k-point (¼, ¼, ¼) and at the film's own fixed lattice. r²SCAN found the structures, with the middle of a smooth cutoff at 330 eV in the searches and then at 540 eV. HSE06, DD-PBE0 and HISS are single points at those structures, at 510 eV. DD-PBE0 has 1/ε∞ = 0.276 of exact exchange, by the film's calculated ε∞, and HISS is a double range-separated hybrid. An even number of electrons was relaxed without spin, and then tested for a lower magnetic state in r²SCAN, but not in the hybrids. \"HSE06, relaxed\" is no single point, but has each structure converged again in HSE06. At each charge DFT relaxed starting structures about the site. Where a first round of those gave a form of the wanted sort, with an even number of electrons, a learned potential proposed more. The lowest form of that sort was taken, which needn't be the lowest in the cell. Where hops were searched, it then settled, step by step, into any lower minimum that it reaches with its charge kept, either over less than 0.2 eV or, if that minimum is no hop away, by a way no higher than its lowest hop. The film wasn't annealed about it. At +1 it's the ion F⁻ at the chosen O's site, or within 2.5 Å of it. At −1, r²SCAN searched for a form that traps two further electrons on metals, of which one lies within 4.2 Å of that site or of the ion. Where there is none, or the level (+1/−1) lies over the conduction edge, it's a shallow donor as far as this search shows, and any such trap is at most metastable. Its starts had the ion at or beside its site, so that form and level are for an ion that has had no time to diffuse away. Parting into a neutral vacancy and a distant ion is often lower, and is estimated apart, where both were calculated. That adds the vacancy's formation energy to that of the added ion that is its cell's lowest in r²SCAN, with no interaction or barrier. Charge 0 wasn't searched, since all three traps of one electron that we tested gave it to the band in a larger cell. A hop moves the defect by over 1.5 Å, or changes which anions are bonded to each other. It keeps its charge all the way, and in r²SCAN has a barrier back of at least 0.15 eV. Ways on which the charge leaves for a band weren't aimed at, and don't count. A move of under 2.5 Å counts only if the ion both loses a metal and gains one. Changing places with an O was hardly searched. A hop may only cross the void that it's in, and leaving that can take several times as much, so the lowest doesn't show how mobile it is. Its hops were aimed at places between the film's atoms. Most leave its own site vacant, though an O may move in. Those by way of a second vacancy, which may be far lower, weren't searched. A hop's barrier is r²SCAN's highest saddle over the start, with no zero-point energy or correction for images. Where it has several, those within 0.1 eV of that one were tested too, and some lower ones, as where its prefactor is large. Its rate adds the waiting time over any of them that lengthens the wait by a quarter or more in some method. An untested one may still be the slowest. A rate is along that one way, and counts no time in any minimum but the start. A hop's end may fall further. A single hop may be undone, so these aren't the activation energies of diffusion. Climbing-image nudged elastic bands (NEBs) ran towards the likeliest neighbouring minima. A saddle was sought at each hump, and any that converged was relaxed down both sides, until saddles, or NEBs with no hump, joined the two ends, or a few rounds had run. The lowest hops found are given, with each sort of end in turn. Rates are from harmonic transition-state theory with quantum modes and no thermal expansion, times Skodje and Truhlar's tunnelling factor for a parabolic barrier. A prefactor is one saddle's rate divided by exp(−barrier/kT), so it includes the zero-point energy, which the barrier leaves out. Every method's rate has r²SCAN's prefactor, in which any other mode within 15 cm⁻¹ of zero counts as 15. The modes are the whole cell's, at the lower cutoff. Structures and charges are r²SCAN's. A way that was still unjoined after a few rounds of NEBs was dropped, unless those put it under every joined hop, in which case more were run. In, Ga and Zn count as bonded to O, F or N within 2.65, 2.35 and 2.5 Å, and to Cl within 0.35 more. Two anions are bonded within 2.1 Å, or 2.3 with Cl. A metal's count of O leaves out an added O₂. Its bond to O is broken or made if it passes that length by 0.15 Å on both sides.", "film's_making": "The film is modelled by 8 cubic, periodic and stoichiometric cells of 168 atoms, with no surface and no hydrogen of their own. A learned potential cooled each from a melt, at 10 K/ps from 1,900 to 700 K, at no pressure. r²SCAN relaxed the cells to zero pressure, though a cube keeps a shear stress of about 1 GPa, and aged them: it put a vacancy (neutral, and +2) or a proton at each O, or a hydride beside each metal atom, relaxed, undid that and relaxed again, and kept any form that was over 0.04 eV lower with no O–O or metal–metal bond. A wider search can still find lower ones. A sputtered or ALD film isn't made so, and its structure may differ.", "known_errors": "At 14 sites of seven such defects in two compositions, r²SCAN's search was repeated with about twice the starts and paths. Two, of F and Cl in an O's place, found lower starts and hadn't ended. Of the others' 14 lowest barriers, eight stayed within 0.05 eV, and six fell, by 3 to 23%, so a lower hop is often missed. Converged again in cells four times as large, in r²SCAN at the lower cutoff, 13 barriers moved by 0.06 eV (root mean square; 4% of their mean), and one of them by about 20%. Another, which moves 26 atoms, didn't converge there. At the same structures, 94 r²SCAN barriers, none of them O₂'s, differed in VASP by 0.05 eV (root mean square; 4% of their mean), and the oxide ion's by 9%. Against the RPA at the same structures, 131 barriers of F, Cl, N₂ and the oxide ion differed by 8% in r²SCAN, 4% in HSE06, 5% in DD-PBE0 and 14% in HISS (root mean squares, over their mean of 1.3 eV). These defects' prefactors weren't tested, and nor was the harmonic approximation.", "lab_check": "We know of no measured barrier or rate that is surely this defect's, so these values are unchecked.", "cell": {"atoms": "In24 Ga24 Zn24 O96", "side_Å": 12.92, "film's_density_g/cm³": 5.84}, "site": "cell 8, site 155 (In3Zn), an O that was chosen at random, apart from its cell's others", "charges": [{"charge": "+1", "start": {"it_is": "a fluoride ion", "its_anions": [{"atom": "F", "its_metals_(and_how_many_O_each_has)": "In at 2.13 Å (4 O), In at 2.28 Å (5 O), In at 2.45 Å (5 O)", "Bader_charge_e": -0.8}]}, "search": "18 relaxations at neighbouring places, 21 NEBs and 16 saddles, some of which may be the same", "hops": [{"hop": "F moves to another place", "its_move_Å": 5.1, "its_metals": {"kept": "none", "lost": "In3", "gained": "Zn3"}, "from_its_site_at_the_start_and_the_end_Å": [0.2, 5.0], "an_O_ends_within_1_Å_of_where_it_was": false, "saddles_on_the_way": 2, "film's_change": {"furthest_move": "F by 5.10 Å", "move_over_0.5_Å": "1 F, 1 Zn, 7 O and 2 In", "bonds_broken": "4 In–O, 1 Ga–O and 1 Zn–O", "bonds_made": "3 In–O, 1 Ga–O and 2 Zn–O"}, "saddle": {"its_unstable_mode_moves_most": "F", "its_anions": [{"atom": "F", "its_metals_(and_how_many_O_each_has)": "Zn at 1.98 Å (3 O), Zn at 2.03 Å (3 O), Zn at 2.32 Å (4 O)", "Bader_charge_e": -0.79}], "atoms_within_3.5_Å_of_the_moving_F_xyz": "F 0.00 0.00 0.00; Zn -0.31 1.60 -1.11; Zn -1.49 -1.09 0.84; Zn 0.36 1.13 1.99; O -1.98 -1.39 -1.07; O -0.34 2.60 0.63; O 2.16 0.70 1.49; O -0.03 0.46 -2.72; O -0.91 -0.37 2.59; O 0.70 -2.42 1.18; Zn 2.15 -1.14 1.44; In 0.49 -2.93 -0.77; Zn 3.28 1.16 0.05", "imaginary_wavenumber_cm⁻¹": 26}, "end": {"it_is": "a fluoride ion", "its_anions": [{"atom": "F", "its_metals_(and_how_many_O_each_has)": "Zn at 1.94 Å (4 O), Zn at 1.98 Å (4 O), Zn at 2.28 Å (4 O)", "Bader_charge_e": -0.79}]}, "end_over_the_start_eV": {"r²SCAN": 1.89, "HSE06": 1.81, "DD-PBE0": 1.81, "HISS": 1.86, "HSE06, relaxed": 1.81}, "barrier_eV": {"r²SCAN": 2.23, "HSE06": 2.19, "DD-PBE0": 2.2, "HISS": 2.24}, "barrier's_range_across_methods": {"eV": 0.04, "percent_of_their_mean": 2}, "zero-point_change_eV": 0.03, "rates": {"100 °C": {"prefactor_THz": 3.5, "log10_of_the_rate_per_second": {"r²SCAN": -17.6, "HSE06": -17.1, "DD-PBE0": -17.2, "HISS": -17.6}, "range_in_decades": 0.6}, "250 °C": {"prefactor_THz": 4.4, "log10_of_the_rate_per_second": {"r²SCAN": -8.8, "HSE06": -8.5, "DD-PBE0": -8.6, "HISS": -8.9}, "range_in_decades": 0.4}, "400 °C": {"prefactor_THz": 4.9, "log10_of_the_rate_per_second": {"r²SCAN": -4.0, "HSE06": -3.7, "DD-PBE0": -3.8, "HISS": -4.0}, "range_in_decades": 0.3}}, "notes": ["At the saddle, a run in relaxed HSE06 failed."]}], "barriers_of_the_other_hops_that_were_found,_in_r²SCAN_at_the_lower_cutoff_eV": [2.55, 2.64, 2.72, 2.93, 2.99, 3.39], "notes": ["r²SCAN's search also met a minimum 0.27 eV under the start, with the defect 3.4 Å away and 6 of the atoms moved by over 0.5 Å."]}], "note_on_the_runs": "A run of rough relaxations has up to four, with the time of all and the steps of the longest.", "run_times": ["rough r²SCAN relaxations of a search, in our DFT code, 5 runs (168 atoms): 459 to 943 s each on 4 vCPUs (AMD EPYC).", "rough r²SCAN bands, with their saddles and descents, in our DFT code, 21 runs (168 atoms): 524 to 4,570 s each on 4 vCPUs (AMD EPYC, Intel Xeon).", "r²SCAN saddle search and single point, in our DFT code (168 atoms): 2,472 s on 8 vCPUs (Intel Xeon).", "single points in HSE06, DD-PBE0, HISS, with the search for lower states, in our DFT code, 2 runs (168 atoms): 42 to 43 s each on one H100.", "r²SCAN relaxation and single point, in our DFT code (168 atoms): 607 s on 8 vCPUs (Intel Xeon).", "HSE06 relaxation and single point, in our DFT code (168 atoms): 29 s on one H100.", "the whole cell's rough r²SCAN force constants, by finite differences, in our DFT code, 2 runs (168 atoms): 251 to 258 s each on one H100."]}